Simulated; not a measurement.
{"formula": "Ca2Bi2O7", "space_group": "Imma", "property": "Bader charges", "method": {"name": "r²SCAN, with Bader's analysis of the density", "program": "our DFT code", "known_error": "In our tests on over 100 crystals, our DFT code's and VASP's mean charges of an element differed by 0.01 e in the median, and by about 0.3 e at most, in perchlorates, where our DFT code's match a calculation with all the electrons."}, "notes": ["Sites are numbered by element in the order of the structure's list, and are given only where an element's atoms differ by 0.05 e or more.", "A Bader charge is not an oxidation state: in a salt it's usually smaller, and in an alloy it also counts how the atoms share the space.", "Our own script averages the atoms' charges, and gives any maximum of the density on a bond between two like atoms of a non-metal or metalloid to those atoms.", "The values leave out spin–orbit coupling."], "structure": {"cell": {"a": 7.655, "b": 10.629, "c": 7.643}, "sites": [["Ca", "4a", 0, 0, 0], ["Ca", "4c", 0.25, 0.25, 0.25], ["Bi", "4b", 0, 0, 0.5], ["Bi", "4d", 0.25, 0.25, 0.75], ["O", "4e", 0, 0.25, 0.8531], ["O", "8h", 0, 0.0971, 0.2641], ["O", "16j", 0.2177, 0.1182, 0.5525]], "relaxed_in": "r²SCAN", "starting_structure": "a guess, made by putting other elements into another crystal's structure, and relaxing or resizing it with learned potentials"}, "values": {"mean_charges_e": {"Ca": 1.65, "Bi": 2.63, "O": -1.22}, "charges_of_unlike_sites_e": {"Bi1": 2.6, "Bi2": 2.66, "O1": -1.2, "O2": -1.27, "O3": -1.2}, "mean_basin_volumes_Å3": {"Ca": 12.6, "Bi": 12.7, "O": 15.0}}, "ground_state": {"method": "r²SCAN", "program": "our DFT code", "energy_above_hull_meV_per_atom": 0, "magnetic_order": "none"}, "notes_on_the_results": {"notes": ["The remaining notes are on the crystal's structure and ground state.", "At its size, the gap in r²SCAN is typically 20 to 40% too narrow, by our tests, and can be under half the real one."]}, "run_times": {"this_property": ["Our DFT code, r²SCAN single point with Bader charges (22 atoms, 5×5×5 k-mesh): 18 s on 4 vCPUs (AMD EPYC)."]}}